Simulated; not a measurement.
{"formula": "La10In3Te3", "space_group": "P-62m", "property": "a calculation that gave no result", "of": {"calculation": "magnetocrystalline anisotropy", "settings": {"functional": "r2SCAN", "self-consistent": false}}, "method": {"name": "magnetocrystalline anisotropy, for the crystal as relaxed in r²SCAN", "program": "dft"}, "caution": "The crystal's structure or ground state is in some doubt; see the notes after the results.", "structure": {"cell": {"a": 9.593, "c": 6.784}, "sites": [["La", "3f", 0.2517, 0, 0], ["La", "3g", 0.7509, 0, 0.5], ["La", "4h", "1/3", "2/3", 0.2594], ["In", "3f", 0.6127, 0, 0], ["Te", "3g", 0.3822, 0, 0.5]], "relaxed_in": "r²SCAN", "starting_structure": "a guess, made by putting other elements into a known structure and scaling its cell"}, "ground_state": {"method": "r²SCAN", "program": "dft", "energy_above_hull_meV_per_atom": 58, "magnetic_order": "ferromagnetic"}, "notes_on_the_results": {"notes": ["The anisotropy is not settled, since the spins' response to spin–orbit coupling could not be solved.", "The remaining notes are on the crystal's structure and ground state.", "DFT often gives a metal weak moments that the real one lacks, so this one's may not be real.", "In its magnetic order, a distortion shifts atoms by up to 0.03 Å, which is averaged out in the structure that is given."]}, "run_times": {"this_calculation": ["r²SCAN single point with force-theorem magnetic anisotropy, stopped by an error (16 atoms, 96 k-points, spin-polarised): 3.9 min on 16 vCPUs (Intel Xeon)."]}}